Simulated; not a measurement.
{"series": "Adsorption of compounds of C on a free monolayer of WS₂", "what_changes": "the ligands", "about": "These values are gathered from the members' own records, and the series may have further members that aren't given here. A pair of members is compared in the methods that have both. The methods disagree on it if two put it in opposite orders, each by more than any stated margin, and it's otherwise too close to tell if one is within that margin. Signs are counted likewise. A percentage is null where the mean size is within the margin. Agreement between methods doesn't show that they're right.", "quantities": [{"quantity": "adsorption energy, in eV", "methods_and_checks": ["Plane-wave PAW DFT, with one adsorbate in a periodic slab's cell. A learned potential proposed the poses, r²SCAN+rVV10 relaxed the best, and the other functionals took its lowest structure, which they relaxed again on metals and left as it was elsewhere, so another form may be lower in them. Each value is for the lowest structure found in which the adsorbate stays whole, counted from the clean slab and the free adsorbate, and is negative for binding. A member that reacted in every start, or in effect in its lowest structure, is missing. Reactions weren't searched for and no barrier was calculated, so a member with no remark on a lower product may be only metastable too. Members can also differ in their cell, as each one's coverage shows, and unlike surfaces in their slab's thickness and in how fully they're ended."], "members": [{"member": "CH4", "note": "0.7 per nm²; no bond to the surface; its class is unchecked against measurements", "r²SCAN+rVV10": -0.12, "rev-vdW-DF2": -0.12, "RPBE-D3": -0.15, "HSE06-D3": -0.18, "ωB97M-V": -0.14}, {"member": "CHF3", "note": "0.7 per nm²; no bond to the surface; its class is unchecked against measurements", "r²SCAN+rVV10": -0.19, "rev-vdW-DF2": -0.16, "RPBE-D3": -0.16, "HSE06-D3": -0.21, "ωB97M-V": -0.21}, {"member": "CF4", "note": "0.7 per nm²; no bond to the surface; its class is unchecked against measurements", "r²SCAN+rVV10": -0.19, "rev-vdW-DF2": -0.15, "RPBE-D3": -0.13, "HSE06-D3": -0.18, "ωB97M-V": -0.2}], "agreement": {"margin": 0.05, "all methods": {"on_each_member's_sign": {"agree": 3, "disagree": 0}, "on_each_pair's_order": {"agree": 0, "disagree": 0, "too_close_to_tell": 3}}, "rev-vdW-DF2 against r²SCAN+rVV10": {"on_each_member's_sign": {"agree": 3, "disagree": 0}, "on_each_pair's_order": {"agree": 0, "disagree": 0, "too_close_to_tell": 3}, "mean_difference": 0.0233, "mean_absolute_difference_as_percent_of_the_mean_size": 14.0, "mean_absolute_difference_in_changes_between_members_as_percent_of_their_mean_size": null}, "RPBE-D3 against r²SCAN+rVV10": {"on_each_member's_sign": {"agree": 3, "disagree": 0}, "on_each_pair's_order": {"agree": 0, "disagree": 0, "too_close_to_tell": 3}, "mean_difference": 0.02, "mean_absolute_difference_as_percent_of_the_mean_size": 24.0, "mean_absolute_difference_in_changes_between_members_as_percent_of_their_mean_size": null}, "HSE06-D3 against r²SCAN+rVV10": {"on_each_member's_sign": {"agree": 3, "disagree": 0}, "on_each_pair's_order": {"agree": 0, "disagree": 0, "too_close_to_tell": 3}, "mean_difference": -0.0233, "mean_absolute_difference_as_percent_of_the_mean_size": 18.0, "mean_absolute_difference_in_changes_between_members_as_percent_of_their_mean_size": null}, "ωB97M-V against r²SCAN+rVV10": {"on_each_member's_sign": {"agree": 3, "disagree": 0}, "on_each_pair's_order": {"agree": 2, "disagree": 0, "too_close_to_tell": 1}, "mean_difference": -0.0167, "mean_absolute_difference_as_percent_of_the_mean_size": 10.0, "mean_absolute_difference_in_changes_between_members_as_percent_of_their_mean_size": null}}}]}